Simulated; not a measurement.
{"material": "C2/m TaTe₂(20-1) on I-42m Cu₂WS₄(001)", "family": "metals on semiconductors and insulators", "design": {"substrate": "Cu2WS4", "film": "TaTe2", "fit": 1}, "method": "One abrupt interface between two stoichiometric slabs in vacuum, at 0 K, with the film strained to the substrate. Indices are on the axes of each space group's standard setting. Each crystal was relaxed beforehand in r²SCAN+rVV10 in VASP. The learned potential PET-MAD ranked its faces and endings, and with D3 chose the arrangement, and but for magnetic metals and some other magnets set the film's thinning and inner displacements and each slab's far face, which DFT holds as they are. r²SCAN+rVV10 in our DFT code (PAW, 480 eV, dipole correction) relaxed up to 6 Å on each side of the interface, and the same atoms of each slab alone, for up to three pairs of endings. The values are those of the pair with the highest work of separation less the cost of its two cuts, which is the potential's less what the bare slabs gain in DFT. Band edges are those of the unstrained bulk crystals in HSE06, plus any spin–orbit shift from r²SCAN in VASP, lined up by the atoms' potentials in each slab's middle, and followed to the interface along any field there.", "check_against_measurements": {"summary": "The barriers were compared with published measurements on 249 pairs, whatever face was measured and with a pair's two barriers related by its measured gap, and were 0.45 eV off for electrons and 0.53 for holes (root mean square), with the largest misses on wide gaps. Their differences between two substrates under one metal beat predicting none, though for electrons only narrowly without the gaps of over 5 eV, but those between two metals on one substrate didn't: they were 0.44 eV off against 0.38, though 70% of those measured at 0.2 eV or more had the right sign. The works were compared with those of 62 pairs, mostly from liquid drops on ceramics or glass and then raised by 28% (the median by which the solid metals' calculated surface energies exceed their liquids' measured surface tensions), and were 0.76 J/m² too high on average, most of all on nitrides, SiC and diamond, and their differences were worse than predicting none (1.04 against 0.54 J/m²). The dipole is unchecked. Where two metals' barriers were calculated to differ by 0.65 eV or more, the measured difference was typically a third of that, so a ranking of metals is the calculation's, and may not hold in real contacts. The 25 electron barriers that were calculated at 0.6 eV or less, with 1.5 eV or more for holes, were 0.5 eV too low on average. About a fifth of the library was added after this comparison: most of its magnets, ordered alloys and semimetals, every crystal of over 24 atoms, and those with Pr, Nd or a noble gas. Eleven electron barriers with those metals, seven of them Cr's, were then 0.77 eV off, or 0.43 without Cr on BN, which was 2.2 eV too low. Three more were stopped unfinished.", "properties": {"electron barrier": {"bar": "missed, with an error in a change of substrate of 0.63 eV, against a bar of 0.40 and 1.31 for predicting no change", "least_change_taken_as_resolved": "0.65 eV"}, "hole barrier": {"bar": "missed, with an error in a change of substrate of 0.80 eV, against a bar of 0.40 and 1.71 for predicting no change", "least_change_taken_as_resolved": "0.8 eV"}}, "failed": {"a barrier's change between two metals on one substrate": "an error of 0.44 eV, against a bar of 0.40 and 0.38 for predicting no change", "work of separation": "an error in a change of 1.04 J/m², against a bar of 0.45 and 0.54 for predicting no change"}}, "known_limit": "Against measurements of liquid metals on crystals with a gap, this method's works of separation did worse than predicting no change. They are those of ideal, clean faces, and can be many times the measured ones, above all on diamond, SiC and nitrides. Our DFT code often warns that a k-mesh, which is shifted off Γ, lacks the crystal's symmetry. For 107 bulk crystals with that warning, the HSE06 gaps were within 0.1 eV of VASP's. Its effect on the slabs is untested.", "warnings": ["Nothing tests how far the two crystals would react in time, or whether this interface could be grown. Other faces, endings or oxygen contents can give very different values."], "substrate": {"formula": "Cu2WS4", "space_group": "I-42m", "lattice_lengths_A": [5.397, 5.397, 10.104], "face": "(001)", "cells_in_the_ending": 1, "outer_planes_before_relaxing": "S₂, Cu₂W at 1.3 Å, S₂ at 2.6 Å", "on_the_relaxed_bare_face": "each element's outermost atom lies at a depth of 0.0 Å for S, 1.3 Å for W and 1.3 Å for Cu", "hse06_gap_eV": 2.3, "r2scan_rvv10_gap_without_spin_orbit_coupling_eV": 1.61, "spin_orbit_coupling_included": true, "bare_ionisation_energy_eV": 6.33, "bare_electron_affinity_eV": 4.02}, "film": {"formula": "TaTe2", "space_group": "C2/m", "lattice_lengths_A": [14.91, 3.671, 9.456], "face": "(20-1)", "cells_in_the_ending": 1, "outer_planes_before_relaxing": "Te₂, Te at 0.6 Å, Ta₃ at 2.0 Å", "on_the_relaxed_bare_face": "each element's outermost atom lies at a depth of 0.0 Å for Te and 2.0 Å for Ta", "note": "The lattice lengths are the unstrained crystal's, and the bare levels the strained film's.", "bare_work_function_eV": 4.98}, "fit": "4 cells of TaTe₂(20-1) on 5 of Cu₂WS₄(001), with [010] along [110], in 145.7 Å² and 212 atoms; the film is strained by +4.0% and −1.4% in the plane and −1.2% along its normal", "values": {"electron_barrier_eV": 1.0, "hole_barrier_eV": 1.3, "work_of_separation_J_per_m2": 0.26, "shortest_distance_across_A": 3.48, "interface_dipole_eV": -0.05}, "standard_errors": {}, "definitions": {"electron_barrier_eV": "The substrate's conduction edge less the Fermi level.", "hole_barrier_eV": "The Fermi level less the substrate's valence edge.", "work_of_separation_J_per_m2": "The energy to part the interface into two relaxed slabs, with the film still strained.", "shortest_distance_across_A": "The shortest distance between an atom of the substrate and one of the film.", "interface_dipole_eV": "How far joining raises the film's levels against the substrate's, from where a common vacuum level puts them."}, "search": ["the learned potential PET-MAD, with D3's dispersion, relaxed 32 placings, and has a work of separation of 0.30 J/m² for this one", "Cu₂WS₄ ends, before relaxing and in one cell of its face, in S₂, Cu₂W at 1.3 Å, S₂ at 2.6 Å", "TaTe₂ ends, before relaxing and in one cell of its face, in Te₂, Te at 0.6 Å, Ta₃ at 2.0 Å"], "other_endings": [], "bonding": "shortest distance across 3.48 Å (Te–S, the film's atom first); contacts within 1.17 times their covalent radii and 0.7 Å of both atoms' shortest: none", "structure": {"cell_A": [[5.397, 5.397, 0.0], [-16.192, 10.795, 0.0], [0.0, 0.0, 44.8]], "symbols": "S S Cu Cu W S S S S Cu Cu W S S S S Cu Cu W S S S S Cu Cu W S S S S Cu Cu W S S S S Cu Cu W S S S S Cu Cu W S S S S Cu Cu W S S S S Cu Cu W S S S S Cu Cu W S S S S Cu Cu W S S S S Cu Cu W S S S S Cu Cu W S S S S Cu Cu W S S S S Cu Cu W S S S S Cu Cu W S S S S Cu Cu W S S S S Cu Cu W S S S S Cu Cu W S S S S Cu Cu W S S Te Te Te Ta Ta Ta Te Te Te Te Te Te Ta Ta Ta Te Te Te Te Te Te Ta Ta Ta Te Te Te Te Te Te Ta Ta Ta Te Te Te Te Te Te Ta Ta Ta Te Te Te Te Te Te Ta Ta Ta Te Te Te Te Te Te Ta Ta Ta Te Te Te Te Te Te Ta Ta Ta Te Te Te", "substrate_atoms": 140, "positions_from_the_learned_potential_A": [[-12.2, 9.38, 6.62], [-9.39, 12.2, 6.62], [-10.79, 13.49, 7.93], [-8.1, 10.8, 7.92], [-8.1, 13.49, 7.91], [-9.39, 14.78, 9.21], [-6.81, 12.2, 9.21], [-9.51, 12.08, 11.74], [-12.08, 9.51, 11.74], [-8.1, 10.79, 13.03], [-10.79, 13.49, 13.03], [-10.79, 10.79, 13.03], [-6.69, 12.08, 14.32], [-9.51, 14.9, 14.32], [-12.21, 9.38, 16.79], [-9.38, 12.21, 16.79], [-10.79, 13.49, 18.08], [-8.1, 10.79, 18.08], [-8.1, 13.49, 18.08], [-9.38, 14.78, 19.37], [-6.81, 12.21, 19.37], [-9.52, 12.1, 21.97], [-12.09, 9.52, 21.96], [-8.08, 10.79, 23.21], [-10.8, 13.49, 23.28], [-10.79, 10.79, 23.26], [-6.63, 12.05, 24.48], [-9.52, 14.92, 24.58], [-1.41, 9.38, 6.62], [-3.99, 6.81, 6.62], [-5.4, 8.09, 7.93], [-2.7, 5.4, 7.92], [-2.7, 8.1, 7.91], [-3.99, 9.38, 9.21], [-1.42, 6.81, 9.21], [-4.11, 6.69, 11.74], [-1.29, 9.51, 11.74], [-2.7, 5.4, 13.03], [-5.4, 8.1, 13.03], [-5.4, 5.4, 13.03], [-1.29, 6.69, 14.32], [-4.11, 9.51, 14.32], [-1.41, 9.38, 16.79], [-3.99, 6.81, 16.79], [-5.4, 8.1, 18.08], [-2.7, 5.4, 18.08], [-2.7, 8.1, 18.08], [-3.99, 9.38, 19.37], [-1.41, 6.81, 19.37], [-4.1, 6.67, 21.83], [-1.28, 9.49, 21.82], [-2.7, 5.4, 23.15], [-5.4, 8.09, 23.1], [-5.4, 5.39, 23.12], [-1.31, 6.71, 24.46], [-4.07, 9.46, 24.37], [-6.81, 9.38, 6.62], [-9.39, 6.81, 6.62], [-10.79, 8.09, 7.93], [-2.7, 10.8, 7.92], [-8.1, 8.1, 7.91], [-9.39, 9.38, 9.21], [-6.81, 6.81, 9.21], [-9.51, 6.69, 11.74], [-6.69, 9.51, 11.74], [-8.1, 5.4, 13.03], [-10.79, 8.1, 13.03], [-5.4, 10.79, 13.03], [-6.69, 6.69, 14.32], [-9.51, 9.51, 14.32], [-6.81, 9.38, 16.79], [-9.38, 6.81, 16.79], [-10.79, 8.1, 18.08], [-8.1, 5.4, 18.08], [-8.1, 8.1, 18.08], [-9.38, 9.38, 19.37], [-6.81, 6.81, 19.37], [-9.51, 6.7, 21.85], [-6.71, 9.52, 21.86], [-2.69, 10.79, 23.1], [-10.77, 8.09, 23.19], [-5.38, 10.78, 23.14], [-6.69, 6.68, 24.39], [-9.47, 9.48, 24.5], [-12.2, 14.78, 6.62], [1.41, 1.41, 6.62], [0.0, 2.69, 7.93], [-13.5, 10.8, 7.92], [2.7, 2.7, 7.91], [1.41, 3.98, 9.21], [-12.21, 12.2, 9.21], [1.29, 1.29, 11.74], [4.11, 4.11, 11.74], [-13.49, 10.79, 13.03], [0.0, 2.7, 13.03], [0.0, 0.0, 13.03], [-12.08, 12.08, 14.32], [1.29, 4.11, 14.32], [3.99, 3.99, 16.79], [1.41, 1.41, 16.79], [-0.0, 2.7, 18.08], [-13.49, 10.79, 18.08], [2.7, 2.7, 18.08], [1.41, 3.99, 19.37], [-12.21, 12.21, 19.37], [-14.88, 12.07, 21.96], [-12.06, 14.89, 21.96], [-13.49, 10.79, 23.29], [0.01, 2.71, 23.21], [-16.19, 10.8, 23.25], [-12.07, 12.06, 24.59], [1.27, 4.13, 24.51], [-1.41, 3.99, 6.62], [1.41, 6.81, 6.62], [0.0, 8.09, 7.93], [2.7, 5.4, 7.92], [-2.7, 2.7, 7.91], [-3.99, 3.98, 9.21], [-1.42, 1.41, 9.21], [1.29, 6.69, 11.74], [-1.29, 4.11, 11.74], [2.7, 5.4, 13.03], [0.0, 8.1, 13.03], [-0.0, 5.4, 13.03], [-1.29, 1.29, 14.32], [-4.11, 4.11, 14.32], [-1.41, 3.99, 16.79], [1.41, 6.81, 16.79], [0.0, 8.1, 18.08], [2.7, 5.4, 18.08], [-2.7, 2.7, 18.08], [-3.99, 3.99, 19.37], [-1.41, 1.41, 19.37], [1.3, 6.67, 21.89], [-1.27, 4.1, 21.89], [2.7, 5.41, 23.21], [-0.01, 8.09, 23.14], [-0.0, 5.41, 23.19], [-1.31, 1.32, 24.5], [-4.12, 4.11, 24.42], [-1.57, 1.76, 38.18], [-11.57, 14.45, 38.12], [-7.89, 13.48, 37.69], [2.03, 6.25, 36.3], [-0.08, 0.27, 36.23], [-10.29, 13.17, 36.16], [-8.46, 11.35, 34.8], [3.32, 4.96, 34.35], [-9.4, 14.98, 34.28], [-7.75, 13.29, 31.57], [-1.59, 1.73, 31.59], [-11.41, 14.26, 31.04], [-9.53, 12.49, 29.65], [-8.8, 9.43, 29.54], [-0.35, 0.47, 29.56], [-9.29, 14.89, 28.17], [-8.39, 11.3, 27.53], [3.31, 4.99, 27.63], [-9.66, 7.16, 38.18], [-3.47, 9.05, 38.12], [0.2, 8.08, 37.69], [-6.07, 11.65, 36.3], [-8.18, 5.67, 36.23], [-2.19, 7.77, 36.16], [-0.37, 5.95, 34.8], [-4.78, 10.36, 34.35], [-1.3, 9.58, 34.28], [0.33, 7.99, 31.42], [-9.7, 7.21, 31.27], [-3.31, 8.9, 31.06], [-1.47, 7.29, 29.44], [-1.09, 3.52, 29.54], [-8.39, 5.75, 29.48], [-1.16, 9.51, 27.84], [-0.14, 5.71, 27.79], [-4.86, 10.44, 27.59], [1.13, 4.46, 38.18], [-14.26, 11.75, 38.12], [-10.59, 10.78, 37.69], [-0.67, 3.55, 36.3], [2.62, 2.97, 36.23], [-12.99, 10.47, 36.16], [-11.16, 8.65, 34.8], [0.62, 2.26, 34.35], [-12.09, 12.28, 34.28], [-10.44, 10.66, 31.5], [1.02, 4.53, 31.32], [-14.11, 11.59, 31.02], [-12.32, 9.71, 29.68], [-6.5, 11.71, 29.56], [2.4, 3.2, 29.51], [-11.98, 12.14, 28.22], [-10.97, 8.47, 27.8], [0.6, 2.22, 27.65], [-6.96, 9.85, 38.18], [-6.17, 6.35, 38.12], [-2.5, 5.38, 37.69], [-8.77, 8.95, 36.3], [-5.48, 8.36, 36.23], [-4.89, 5.07, 36.16], [-3.07, 3.25, 34.8], [-7.47, 7.66, 34.35], [-4.0, 6.88, 34.28], [-2.39, 5.3, 31.29], [-6.92, 9.8, 31.55], [-5.98, 6.18, 30.93], [-4.21, 4.34, 29.48], [1.99, 6.67, 29.52], [-5.67, 8.63, 29.48], [-3.89, 6.8, 27.99], [-2.9, 3.12, 27.48], [-7.53, 7.75, 27.68]], "relaxed_positions_A": [[-12.2, 9.38, 6.62], [-9.39, 12.2, 6.62], [-10.79, 13.49, 7.93], [-8.1, 10.8, 7.92], [-8.1, 13.49, 7.91], [-9.39, 14.78, 9.21], [-6.81, 12.2, 9.21], [-9.51, 12.08, 11.74], [-12.08, 9.51, 11.74], [-8.1, 10.79, 13.03], [-10.79, 13.49, 13.03], [-10.79, 10.79, 13.03], [-6.69, 12.08, 14.32], [-9.51, 14.9, 14.32], [-12.21, 9.38, 16.79], [-9.38, 12.21, 16.79], [-10.79, 13.49, 18.08], [-8.1, 10.79, 18.08], [-8.1, 13.49, 18.08], [-9.38, 14.78, 19.37], [-6.81, 12.21, 19.37], [-9.51, 12.1, 21.9], [-12.08, 9.51, 21.89], [-8.08, 10.79, 23.16], [-10.8, 13.5, 23.2], [-10.78, 10.79, 23.18], [-6.62, 12.05, 24.44], [-9.52, 14.92, 24.5], [-1.41, 9.38, 6.62], [-3.99, 6.81, 6.62], [-5.4, 8.09, 7.93], [-2.7, 5.4, 7.92], [-2.7, 8.1, 7.91], [-3.99, 9.38, 9.21], [-1.42, 6.81, 9.21], [-4.11, 6.69, 11.74], [-1.29, 9.51, 11.74], [-2.7, 5.4, 13.03], [-5.4, 8.1, 13.03], [-5.4, 5.4, 13.03], [-1.29, 6.69, 14.32], [-4.11, 9.51, 14.32], [-1.41, 9.38, 16.79], [-3.99, 6.81, 16.79], [-5.4, 8.1, 18.08], [-2.7, 5.4, 18.08], [-2.7, 8.1, 18.08], [-3.99, 9.38, 19.37], [-1.41, 6.81, 19.37], [-4.09, 6.68, 21.77], [-1.28, 9.49, 21.76], [-2.7, 5.41, 23.1], [-5.4, 8.09, 23.04], [-5.4, 5.4, 23.04], [-1.31, 6.71, 24.41], [-4.07, 9.47, 24.32], [-6.81, 9.38, 6.62], [-9.39, 6.81, 6.62], [-10.79, 8.09, 7.93], [-2.7, 10.8, 7.92], [-8.1, 8.1, 7.91], [-9.39, 9.38, 9.21], [-6.81, 6.81, 9.21], [-9.51, 6.69, 11.74], [-6.69, 9.51, 11.74], [-8.1, 5.4, 13.03], [-10.79, 8.1, 13.03], [-5.4, 10.79, 13.03], [-6.69, 6.69, 14.32], [-9.51, 9.51, 14.32], [-6.81, 9.38, 16.79], [-9.38, 6.81, 16.79], [-10.79, 8.1, 18.08], [-8.1, 5.4, 18.08], [-8.1, 8.1, 18.08], [-9.38, 9.38, 19.37], [-6.81, 6.81, 19.37], [-9.51, 6.7, 21.79], [-6.71, 9.53, 21.8], [-2.69, 10.79, 23.03], [-10.77, 8.09, 23.14], [-5.38, 10.79, 23.07], [-6.69, 6.69, 24.32], [-9.48, 9.48, 24.44], [-12.2, 14.78, 6.62], [1.41, 1.41, 6.62], [0.0, 2.69, 7.93], [-13.5, 10.8, 7.92], [2.7, 2.7, 7.91], [1.41, 3.98, 9.21], [-12.21, 12.2, 9.21], [1.29, 1.29, 11.74], [4.11, 4.11, 11.74], [-13.49, 10.79, 13.03], [0.0, 2.7, 13.03], [0.0, 0.0, 13.03], [-12.08, 12.08, 14.32], [1.29, 4.11, 14.32], [3.99, 3.99, 16.79], [1.41, 1.41, 16.79], [0.0, 2.7, 18.08], [-13.49, 10.79, 18.08], [2.7, 2.7, 18.08], [1.41, 3.99, 19.37], [-12.21, 12.21, 19.37], [-14.89, 12.08, 21.89], [-12.08, 14.9, 21.9], [-13.49, 10.79, 23.2], [0.01, 2.71, 23.16], [-16.19, 10.8, 23.18], [-12.06, 12.07, 24.5], [1.27, 4.14, 24.46], [-1.41, 3.99, 6.62], [1.41, 6.81, 6.62], [0.0, 8.09, 7.93], [2.7, 5.4, 7.92], [-2.7, 2.7, 7.91], [-3.99, 3.98, 9.21], [-1.42, 1.41, 9.21], [1.29, 6.69, 11.74], [-1.29, 4.11, 11.74], [2.7, 5.4, 13.03], [0.0, 8.1, 13.03], [0.0, 5.4, 13.03], [-1.29, 1.29, 14.32], [-4.11, 4.11, 14.32], [-1.41, 3.99, 16.79], [1.41, 6.81, 16.79], [0.0, 8.1, 18.08], [2.7, 5.4, 18.08], [-2.7, 2.7, 18.08], [-3.99, 3.99, 19.37], [-1.41, 1.41, 19.37], [1.3, 6.68, 21.84], [-1.28, 4.1, 21.85], [2.7, 5.41, 23.16], [-0.02, 8.1, 23.1], [-0.0, 5.41, 23.13], [-1.3, 1.32, 24.45], [-4.13, 4.13, 24.37], [-1.62, 1.8, 38.22], [-11.62, 14.49, 38.16], [-7.95, 13.52, 37.74], [1.98, 6.29, 36.34], [-0.13, 0.31, 36.27], [-10.34, 13.21, 36.2], [-8.52, 11.39, 34.84], [3.27, 5.0, 34.39], [-9.45, 15.02, 34.33], [-7.74, 13.29, 31.57], [-1.53, 1.7, 31.63], [-11.41, 14.25, 31.08], [-9.59, 12.47, 29.69], [-8.74, 9.42, 29.6], [-0.29, 0.45, 29.58], [-9.28, 14.85, 28.17], [-8.41, 11.28, 27.55], [3.33, 4.98, 27.63], [-9.71, 7.2, 38.22], [-3.52, 9.09, 38.16], [0.15, 8.12, 37.74], [-6.12, 11.69, 36.34], [-8.23, 5.71, 36.27], [-2.24, 7.81, 36.2], [-0.42, 5.99, 34.84], [-4.83, 10.4, 34.39], [-1.35, 9.62, 34.33], [0.33, 7.94, 31.4], [-9.68, 7.16, 31.29], [-3.32, 8.89, 31.06], [-1.6, 7.17, 29.49], [-1.14, 3.49, 29.56], [-8.31, 5.8, 29.49], [-1.15, 9.45, 27.93], [-0.16, 5.72, 27.82], [-4.87, 10.41, 27.64], [1.08, 4.5, 38.22], [-14.32, 11.79, 38.16], [-10.64, 10.82, 37.74], [-0.72, 3.59, 36.34], [2.56, 3.01, 36.27], [-13.04, 10.51, 36.2], [-11.21, 8.69, 34.84], [0.57, 2.3, 34.39], [-12.15, 12.32, 34.33], [-10.43, 10.62, 31.56], [1.08, 4.5, 31.32], [-14.11, 11.59, 31.08], [-12.32, 9.78, 29.69], [-6.56, 11.62, 29.6], [2.42, 3.15, 29.52], [-11.97, 12.13, 28.18], [-11.01, 8.46, 27.84], [0.59, 2.23, 27.64], [-7.02, 9.89, 38.22], [-6.22, 6.39, 38.16], [-2.55, 5.42, 37.74], [-8.82, 8.99, 36.34], [-5.53, 8.4, 36.27], [-4.94, 5.11, 36.2], [-3.12, 3.29, 34.84], [-7.53, 7.7, 34.39], [-4.05, 6.92, 34.33], [-2.37, 5.24, 31.4], [-6.89, 9.75, 31.61], [-5.97, 6.14, 31.0], [-4.2, 4.37, 29.54], [2.08, 6.71, 29.55], [-5.66, 8.55, 29.52], [-3.91, 6.76, 27.96], [-2.94, 3.12, 27.48], [-7.54, 7.74, 27.64]], "largest_force_eV_per_A": 0.053}, "run_times": ["structure search with the learned potential PET-MAD and D3 (212 atoms): 354 s on 16 vCPUs (AMD EPYC).", "r²SCAN+rVV10 potentials and edges of a bulk crystal in our DFT code (7 atoms): 9 s on 16 vCPUs (AMD EPYC).", "HSE06 band edges of a bulk crystal in our DFT code (7 atoms): 12 s on 16 vCPUs (AMD EPYC).", "r²SCAN+rVV10 relaxation of a slab in our DFT code, 4 runs (72 to 212 atoms): 273 to 3,897 s each on 16 vCPUs (Intel Xeon).", "r²SCAN+rVV10 single point of a slab in our DFT code (212 atoms): 453 s on 60 vCPUs (Intel Xeon).", "r²SCAN+rVV10 single point of a slab in our DFT code, 2 runs (72 to 140 atoms): 85 to 461 s each on 16 vCPUs (Intel Xeon)."]}